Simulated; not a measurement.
{"series": "Wet etching by HO₂⁻, as an oxidant, with 3 further water molecules: Si(GeH₃)–H, with H or F on the centre", "what_changes": "the number of F groups on the centre", "about": "These values are gathered from the members' own records, and the series may have further members that aren't given here. A pair of members is compared in the methods that have both. The methods disagree on it if two put it in opposite orders, each by more than any stated margin, and it's otherwise too close to tell if one is within that margin. Signs are counted likewise. A percentage is null where the mean size is within the margin. Agreement between methods doesn't show that they're right.", "quantities": [{"quantity": "the free-energy barrier at 25 °C, in kJ/mol, as the largest rise from the separate reactants, their complex or an intermediate", "methods_and_checks": ["Each cluster is a free molecule, whose name gives the bond that breaks after a dash, or as atoms 1 and 2 of its SMILES, and one step's rate isn't a film's etch rate. The functionals' values are def2-TZVPD single points by PySCF 2.15.1, in SMD water unless another continuum is named, on B3LYP-D4's structures, which a learned potential proposed, and with B3LYP-D4's vibrations. Any CCSD(T) is Psi4 1.11's DLPNO, with MP2's correction to the basis limit and ωB97M-V's solvation. The separate reactants are the cluster alone, and the etchant with its waters, each at 1 mol/L but for water, which is pure. Every method's barrier is along the path whose top is the lowest found by ωB97M-V, though it may start from a minimum beside that path, and every method's highest free energy is on that same path, which needn't be the lowest by the other methods. These calculations missed their check against measurements. ωB97M-V's barriers are 13 kJ/mol (17%) off on average for molecules in water, and order 49 of 53 clearly different pairs rightly, but its differences are about as far off as the measured ones are large. Against films' etch rates it's 27 kJ/mol (30%) off for Si, Ge and their compounds, and 44 (54%) too low for metals' oxides. It orders only 24 of 35 clear pairs of films rightly, and wrongly makes nitride faster than silica in dilute HF, and Ge slower than Si in H₂O₂.", "In our oxidations by peroxides, ωB97M-V is on average 14 kJ/mol (about 12% of the barrier) above CCSD(T) at 100 highest saddles whose O–O is over 1.7 Å, by up to 49, but on average level with it at 292 shorter ones. So a barrier with a long O–O is probably too high, and its choice between two mechanisms with unlike O–O lengths is unreliable.", "The products' complex is the lowest oxidised form that was found, which may lie further steps beyond the last saddle."], "members": [{"member": "SiH₂(GeH₃)–H", "note": "Oxidation in several steps.", "ωB97M-V": 98.4, "PBE0-D3(BJ)": 81.7, "r²SCAN-D4": 49.9, "LC-ωPBE-D3(BJ)": 121.7, "CCSD(T)": 83.4, "ωB97M-V in C-PCM": 88.9}, {"member": "SiH(GeH₃)F–H", "note": "Oxidation in several steps.", "ωB97M-V": 74.9, "PBE0-D3(BJ)": 54.5, "r²SCAN-D4": 33.7, "LC-ωPBE-D3(BJ)": 92.0, "CCSD(T)": 53.5, "ωB97M-V in C-PCM": 78.2}, {"member": "Si(GeH₃)F₂–H", "note": "Oxidation in several steps.", "ωB97M-V": 79.2, "PBE0-D3(BJ)": 55.9, "LC-ωPBE-D3(BJ)": 98.4, "ωB97M-V in C-PCM": 85.9}]}, {"quantity": "the path's highest free energy above the separate reactants at 25 °C, in kJ/mol", "methods_and_checks": ["Each cluster is a free molecule, whose name gives the bond that breaks after a dash, or as atoms 1 and 2 of its SMILES, and one step's rate isn't a film's etch rate. The functionals' values are def2-TZVPD single points by PySCF 2.15.1, in SMD water unless another continuum is named, on B3LYP-D4's structures, which a learned potential proposed, and with B3LYP-D4's vibrations. Any CCSD(T) is Psi4 1.11's DLPNO, with MP2's correction to the basis limit and ωB97M-V's solvation. The separate reactants are the cluster alone, and the etchant with its waters, each at 1 mol/L but for water, which is pure. Every method's barrier is along the path whose top is the lowest found by ωB97M-V, though it may start from a minimum beside that path, and every method's highest free energy is on that same path, which needn't be the lowest by the other methods. These calculations missed their check against measurements. ωB97M-V's barriers are 13 kJ/mol (17%) off on average for molecules in water, and order 49 of 53 clearly different pairs rightly, but its differences are about as far off as the measured ones are large. Against films' etch rates it's 27 kJ/mol (30%) off for Si, Ge and their compounds, and 44 (54%) too low for metals' oxides. It orders only 24 of 35 clear pairs of films rightly, and wrongly makes nitride faster than silica in dilute HF, and Ge slower than Si in H₂O₂.", "In our oxidations by peroxides, ωB97M-V is on average 14 kJ/mol (about 12% of the barrier) above CCSD(T) at 100 highest saddles whose O–O is over 1.7 Å, by up to 49, but on average level with it at 292 shorter ones. So a barrier with a long O–O is probably too high, and its choice between two mechanisms with unlike O–O lengths is unreliable.", "The products' complex is the lowest oxidised form that was found, which may lie further steps beyond the last saddle."], "members": [{"member": "SiH₂(GeH₃)–H", "ωB97M-V": 98.4, "PBE0-D3(BJ)": 81.7, "r²SCAN-D4": 49.9, "LC-ωPBE-D3(BJ)": 121.7, "CCSD(T)": 83.4, "ωB97M-V in C-PCM": 88.9}, {"member": "SiH(GeH₃)F–H", "ωB97M-V": 51.4, "PBE0-D3(BJ)": 35.3, "r²SCAN-D4": 33.7, "LC-ωPBE-D3(BJ)": 75.4, "CCSD(T)": 36.5, "ωB97M-V in C-PCM": 44.6}, {"member": "Si(GeH₃)F₂–H", "ωB97M-V": 39.3, "LC-ωPBE-D3(BJ)": 63.0, "ωB97M-V in C-PCM": 40.3}]}]}